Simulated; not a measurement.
{"material": "Pca2₁ HfO₂(110) on Cc Cu₂GeS₃(010)", "family": "junctions of semiconductors and insulators", "design": {"substrate": "Cu2GeS3", "film": "HfO2 Pca2_1", "fit": 1}, "method": "One abrupt interface between two stoichiometric slabs in vacuum, at 0 K, with the film strained to the substrate. Indices are on the axes of each space group's standard setting. Each crystal was relaxed beforehand in r²SCAN+rVV10 in VASP. The learned potential PET-MAD ranked its faces and endings, and with D3 chose the arrangement, and but for magnetic metals and some other magnets set the film's thinning and inner displacements and each slab's far face, which DFT holds as they are. r²SCAN+rVV10 in our DFT code (PAW, 480 eV, dipole correction) relaxed up to 6 Å on each side of the interface, and the same atoms of each slab alone, for up to three pairs of endings. The values are those of the pair with the highest work of separation less the cost of its two cuts, which is the potential's less what the bare slabs gain in DFT. Band edges are those of the unstrained bulk crystals in HSE06, plus any spin–orbit shift from r²SCAN in VASP, lined up by the atoms' potentials in each slab's middle, and followed to the interface along any field there.", "check_against_measurements": {"summary": "The valence offsets were compared with published measurements on 103 pairs, whatever face was measured, and the conduction offsets on 40, many of them derived from measured gaps. They were 0.91 and 0.93 eV off (root mean square). Half of the valence offsets were within 0.38 eV, but 19 missed by over 1 eV, and the worst by 3.9 eV. Sorted afterwards, those with a face that is said to be made neutral by a partly filled plane, or with a warning of a field, did no better than predicting no change, and those with a gap of over 6 eV were about 1.2 eV off. The work and the dipole are unchecked. About a fifth of the library was added after this comparison: most of its magnets, ordered alloys and semimetals, every crystal of over 24 atoms, and those with Pr, Nd or a noble gas.", "properties": {"valence offset": {"bar": "missed, with a mean error in a change of 0.92 eV, against a bar of 0.35 and 1.76 for predicting no change", "least_change_taken_as_resolved": "0.95 eV"}, "conduction offset": {"bar": "missed, with a mean error in a change of 0.70 eV, against a bar of 0.35 and 1.42 for predicting no change", "least_change_taken_as_resolved": "0.95 eV"}}}, "known_limit": "Our DFT code often warns that a k-mesh, which is shifted off Γ, lacks the crystal's symmetry. For 107 bulk crystals with that warning, the HSE06 gaps were within 0.1 eV of VASP's. Its effect on the slabs is untested.", "warnings": ["Nothing tests how far the two crystals would react in time, or whether this interface could be grown. Other faces, endings or oxygen contents can give very different values."], "substrate": {"formula": "Cu2GeS3", "space_group": "Cc", "lattice_lengths_A": [6.401, 11.17, 6.419], "face": "(010)", "cells_in_the_ending": 1, "outer_planes_before_relaxing": "CuGeS₂, Cu₂S₂ at 1.9 Å", "on_the_relaxed_bare_face": "each element's outermost atom lies at a depth of 0.0 Å for S, 0.7 Å for Ge and 0.8 Å for Cu", "hse06_gap_eV": 1.23, "r2scan_rvv10_gap_without_spin_orbit_coupling_eV": 0.46, "spin_orbit_coupling_included": true, "bare_ionisation_energy_eV": 5.76, "bare_electron_affinity_eV": 4.53}, "film": {"formula": "HfO2", "space_group": "Pca2_1", "lattice_lengths_A": [5.223, 5.015, 5.037], "face": "(110)", "cells_in_the_ending": 1, "outer_planes_before_relaxing": "HfO₃, Hf at 0.4 Å, O at 0.9 Å, O at 1.3 Å", "on_the_relaxed_bare_face": "each element's outermost atom lies at a depth of 0.0 Å for O and 0.5 Å for Hf", "note": "The lattice lengths are the unstrained crystal's, and the bare levels the strained film's.", "hse06_gap_eV": 6.04, "r2scan_rvv10_gap_without_spin_orbit_coupling_eV": 4.95, "spin_orbit_coupling_included": true, "bare_ionisation_energy_eV": 7.24, "bare_electron_affinity_eV": 1.2}, "fit": "2 cells of HfO₂(110) on 2 of Cu₂GeS₃(010), with [1-10] along [101], in 77.7 Å² and 216 atoms; the film is strained by +3.7% and +2.7% in the plane and −1.8% along its normal", "values": {"valence_offset_eV": -3.22, "conduction_offset_eV": 1.59, "work_of_separation_J_per_m2": 1.41, "shortest_distance_across_A": 1.84, "interface_dipole_eV": -1.74, "alignment": "straddling (type I), with the lower conduction edge in Cu₂GeS₃ and the higher valence edge in Cu₂GeS₃"}, "standard_errors": {}, "definitions": {"valence_offset_eV": "The film's valence edge less the substrate's.", "conduction_offset_eV": "The film's conduction edge less the substrate's.", "work_of_separation_J_per_m2": "The energy to part the interface into two relaxed slabs, with the film still strained.", "shortest_distance_across_A": "The shortest distance between an atom of the substrate and one of the film.", "interface_dipole_eV": "How far joining raises the film's levels against the substrate's, from where a common vacuum level puts them."}, "search": ["the learned potential PET-MAD, with D3's dispersion, relaxed 32 placings of 2 pairs of endings, and has a work of separation of 1.52 J/m² for this one", "Cu₂GeS₃ ends, before relaxing and in one cell of its face, in CuGeS₂, Cu₂S₂ at 1.9 Å", "HfO₂ ends, before relaxing and in one cell of its face, in HfO₃, Hf at 0.4 Å, O at 0.9 Å, O at 1.3 Å"], "other_endings": ["in the same DFT with HfO₂ ending in O, Hf₂O at 0.6 Å, O₂ at 0.9 Å, HfO₃ at 2.4 Å, which ranks 0.23 J/m² behind: valence offset −3.43 eV, conduction offset +1.38 eV, dipole −1.63 eV and work of separation 1.34 J/m², with a bare ionisation energy of 7.56 eV for HfO₂ and O–Ge nearest across (its joined cell's furthest atom, of O, moved 0.60 Å)"], "bonding": "shortest distance across 1.84 Å (O–Ge, the film's atom first); contacts within 1.17 times their covalent radii and 0.7 Å of both atoms' shortest: O–Ge 2.6 per nm² at 1.84–1.86 Å, O–Cu 1.3 per nm² at 1.94 Å, Hf–S 5.2 per nm² at 2.55–2.61 Å", "structure": {"cell_A": [[-4.305, 6.067, 0.0], [-8.496, -6.067, 0.0], [0.0, 0.0, 53.76]], "symbols": "S S Cu Ge S Cu Cu S Ge Cu S S S S Cu Ge S Cu Cu S Ge Cu S S S S Cu Ge S Cu Cu S Ge Cu S S S S Cu Ge S Cu Cu S Ge Cu S S S S Cu Ge S Cu Cu S Ge Cu S S S S Cu Ge S Cu Cu S Ge Cu S S S S Cu Ge S Cu Cu S Ge Cu S S S S Cu Ge S Cu Cu S Ge Cu S S O O O Hf Hf O O Hf Hf O O O O O O Hf Hf O O Hf Hf O O O O O O Hf Hf O O Hf Hf O O O O O O Hf Hf O O Hf Hf O O O O O O Hf Hf O O Hf Hf O O O O O O Hf Hf O O Hf Hf O O O O O O Hf Hf O O Hf Hf O O O O O O Hf Hf O O Hf Hf O O O O O O Hf Hf O O Hf Hf O O O O O O Hf Hf O O Hf Hf O O O", "substrate_atoms": 96, "positions_from_the_learned_potential_A": [[-10.55, -0.78, 7.44], [-8.42, -3.73, 7.53], [-12.37, 0.24, 8.22], [-10.28, -2.81, 8.12], [-3.15, 2.24, 9.48], [-9.63, -0.06, 9.43], [-5.32, 2.99, 9.51], [-7.44, -0.78, 9.58], [-4.22, 5.94, 11.36], [-10.64, -3.03, 11.39], [-10.6, -0.74, 11.39], [-8.49, -3.85, 11.4], [-7.45, -0.81, 13.25], [-3.15, 2.28, 13.28], [-9.6, -0.0, 13.28], [-5.26, 2.92, 13.31], [-8.47, -3.8, 15.09], [-12.77, -0.0, 15.1], [-10.62, -3.04, 15.15], [-10.63, -0.77, 15.16], [-9.51, -0.12, 16.94], [-5.35, 3.03, 16.97], [-7.4, -0.76, 16.98], [-3.2, 2.22, 17.0], [-10.65, -0.81, 18.84], [-8.45, -3.79, 18.86], [-4.3, 6.07, 18.87], [-10.56, -3.15, 18.89], [-3.18, 2.26, 20.68], [-9.57, -0.0, 20.69], [-5.32, 3.03, 20.73], [-7.43, -0.77, 20.74], [-12.71, -0.12, 22.53], [-2.15, 3.03, 22.55], [-10.6, -0.76, 22.56], [-8.5, -3.84, 22.58], [-7.5, -0.82, 24.38], [-3.14, 2.28, 24.42], [-9.74, -0.12, 24.6], [-5.24, 2.92, 24.47], [-8.54, -3.78, 26.25], [-12.68, 0.06, 26.18], [-2.19, 2.98, 26.35], [-10.65, -0.84, 26.56], [-9.33, 0.18, 28.09], [-5.15, 3.1, 27.99], [-7.37, -0.81, 27.94], [-3.24, 1.92, 28.07], [-4.15, -0.78, 7.44], [-6.32, 2.34, 7.53], [-5.97, 0.24, 8.22], [-8.18, 3.26, 8.12], [-9.55, 2.24, 9.48], [-3.23, -0.06, 9.43], [-7.41, -3.08, 9.51], [-5.34, 5.29, 9.58], [-6.32, -0.13, 11.36], [-4.24, -3.03, 11.39], [-4.2, -0.74, 11.39], [-6.39, 2.22, 11.4], [-5.35, 5.26, 13.25], [-9.55, 2.28, 13.28], [-3.2, -0.0, 13.28], [-7.36, -3.15, 13.31], [-6.38, 2.26, 15.09], [-6.37, -0.0, 15.1], [-8.52, 3.03, 15.15], [-4.22, -0.77, 15.16], [-3.11, -0.12, 16.94], [-7.45, -3.03, 16.97], [-5.3, 5.31, 16.98], [-9.6, 2.22, 17.0], [-4.25, -0.81, 18.84], [-6.35, 2.28, 18.86], [-6.4, -0.0, 18.87], [-8.46, 2.92, 18.89], [-9.58, 2.26, 20.68], [-3.17, -0.0, 20.69], [-7.42, -3.04, 20.73], [-5.33, 5.3, 20.74], [-6.31, -0.12, 22.53], [-8.55, 3.03, 22.55], [-4.2, -0.76, 22.56], [-6.4, 2.22, 22.58], [-5.34, 5.26, 24.41], [-9.61, 2.16, 24.34], [-3.19, 0.01, 24.47], [-7.36, -3.16, 24.49], [-6.36, 2.27, 26.26], [-6.32, 0.04, 26.13], [-8.43, 3.05, 26.0], [-4.25, -0.82, 26.27], [-3.29, -0.37, 28.22], [-7.52, -3.87, 28.24], [-1.11, -0.72, 27.94], [-5.28, -3.7, 27.85], [-3.97, -2.05, 46.32], [-8.48, 0.25, 46.32], [-6.16, -3.75, 46.09], [-3.93, -0.06, 45.85], [-6.15, 3.31, 45.84], [-5.74, 1.03, 45.82], [-6.93, -1.66, 45.03], [-5.09, -2.85, 44.61], [-7.36, 0.31, 44.65], [-7.38, 2.54, 44.31], [-4.38, -0.83, 44.13], [-9.46, 0.94, 44.13], [-6.12, 0.8, 42.83], [-6.07, -2.86, 42.8], [-8.17, -0.86, 42.61], [-6.06, 2.93, 42.49], [-3.95, 0.09, 42.35], [-3.43, -2.06, 41.96], [-8.98, 1.25, 41.44], [-7.17, 0.07, 41.0], [-5.1, -2.89, 40.88], [-5.15, -0.58, 40.77], [-6.37, 2.04, 40.63], [-7.16, -2.24, 40.6], [-3.88, -2.36, 39.24], [-8.14, 0.03, 39.22], [-5.91, -4.02, 39.08], [-3.81, -0.2, 38.97], [-6.01, 2.95, 38.85], [-5.49, 0.85, 38.4], [-6.74, -1.91, 37.89], [-4.93, -3.09, 37.45], [-7.17, 0.02, 37.33], [-7.21, 2.33, 37.22], [-4.13, -1.11, 37.08], [-9.23, 0.67, 37.05], [-5.95, 0.56, 35.69], [-5.9, -3.12, 35.67], [-7.98, -1.11, 35.53], [-5.88, 2.71, 35.41], [-3.77, -0.21, 35.3], [-3.25, -2.31, 34.83], [-8.82, 1.0, 34.3], [-6.99, -0.18, 33.93], [-4.93, -3.12, 33.79], [-4.97, -0.8, 33.66], [-6.26, 1.8, 33.49], [-6.96, -2.5, 33.46], [-3.76, -2.46, 32.02], [-7.99, -0.3, 32.11], [-9.99, 1.8, 31.94], [-3.56, -0.37, 31.84], [-5.87, 2.74, 31.7], [-5.26, 0.57, 31.2], [-6.51, -2.17, 30.65], [-4.73, -3.31, 30.35], [-6.98, -0.16, 30.39], [-7.14, 1.96, 30.28], [-3.87, -1.29, 29.67], [-9.14, 0.4, 29.92], [-8.22, -5.08, 46.32], [-4.23, 3.28, 46.32], [-1.91, -0.72, 46.09], [-8.18, -3.09, 45.85], [-10.4, 0.28, 45.84], [-9.99, -2.01, 45.82], [-2.68, 1.37, 45.03], [-0.84, 0.18, 44.61], [-3.11, 3.34, 44.65], [-11.62, -0.5, 44.31], [-8.62, -3.86, 44.13], [-5.21, 3.98, 44.13], [-10.37, -2.23, 42.83], [-1.82, 0.18, 42.8], [-3.92, 2.17, 42.61], [-10.31, -0.11, 42.49], [-8.2, -2.95, 42.35], [-7.68, -5.09, 41.96], [-4.73, 4.28, 41.44], [-2.92, 3.1, 41.0], [-0.85, 0.14, 40.88], [-9.39, -3.62, 40.77], [-10.62, -0.99, 40.63], [-2.91, 0.8, 40.6], [-8.13, -5.39, 39.24], [-3.89, 3.07, 39.22], [-1.66, -0.99, 39.08], [-8.06, -3.23, 38.97], [-10.26, -0.09, 38.85], [-9.74, -2.18, 38.4], [-2.5, 1.13, 37.89], [-0.68, -0.06, 37.45], [-2.92, 3.05, 37.33], [-11.46, -0.7, 37.22], [-8.38, -4.15, 37.08], [-4.98, 3.71, 37.05], [-10.19, -2.48, 35.69], [-1.65, -0.09, 35.67], [-3.73, 1.92, 35.53], [-10.13, -0.32, 35.41], [-8.02, -3.25, 35.3], [-7.49, -5.35, 34.87], [-4.54, 4.02, 34.34], [-2.72, 2.84, 33.95], [-0.66, -0.11, 33.82], [-9.21, -3.87, 33.66], [-10.46, -1.26, 33.51], [-2.72, 0.54, 33.5], [-7.92, -5.63, 32.17], [-3.73, 2.66, 32.17], [-5.78, 4.85, 32.05], [-7.85, -3.5, 31.77], [-10.12, -0.35, 31.74], [-9.54, -2.47, 31.25], [-2.27, 0.84, 30.71], [-4.73, 5.76, 30.42], [-2.81, 2.88, 30.41], [-11.32, -1.08, 30.26], [-8.12, -4.51, 29.95], [-4.82, 3.49, 30.08]], "relaxed_positions_A": [[-10.55, -0.78, 7.44], [-8.42, -3.73, 7.53], [-12.37, 0.24, 8.22], [-10.28, -2.81, 8.12], [-3.15, 2.24, 9.48], [-9.63, -0.06, 9.43], [-5.32, 2.99, 9.51], [-7.44, -0.78, 9.58], [-4.22, 5.94, 11.36], [-10.64, -3.03, 11.39], [-10.6, -0.74, 11.39], [-8.49, -3.85, 11.4], [-7.45, -0.81, 13.25], [-3.15, 2.28, 13.28], [-9.6, -0.0, 13.28], [-5.26, 2.92, 13.31], [-8.47, -3.8, 15.09], [-12.77, -0.0, 15.1], [-10.62, -3.04, 15.15], [-10.63, -0.77, 15.16], [-9.51, -0.12, 16.94], [-5.35, 3.03, 16.97], [-7.4, -0.76, 16.98], [-3.2, 2.22, 17.0], [-10.65, -0.81, 18.84], [-8.45, -3.79, 18.86], [-4.3, 6.07, 18.87], [-10.56, -3.15, 18.89], [-3.18, 2.26, 20.68], [-9.57, -0.0, 20.69], [-5.32, 3.03, 20.73], [-7.43, -0.77, 20.74], [-12.71, -0.12, 22.53], [-2.15, 3.03, 22.55], [-10.6, -0.76, 22.56], [-8.5, -3.84, 22.58], [-7.49, -0.83, 24.4], [-3.13, 2.3, 24.44], [-9.69, -0.1, 24.59], [-5.25, 2.92, 24.46], [-8.54, -3.77, 26.28], [-12.67, 0.07, 26.22], [-2.19, 3.03, 26.37], [-10.61, -0.79, 26.59], [-9.29, 0.21, 28.13], [-5.03, 3.11, 27.72], [-7.33, -0.8, 27.99], [-3.18, 1.95, 28.13], [-4.15, -0.78, 7.44], [-6.32, 2.34, 7.53], [-5.97, 0.24, 8.22], [-8.18, 3.26, 8.12], [-9.55, 2.24, 9.48], [-3.23, -0.06, 9.43], [-7.41, -3.08, 9.51], [-5.34, 5.29, 9.58], [-6.32, -0.13, 11.36], [-4.24, -3.03, 11.39], [-4.2, -0.74, 11.39], [-6.39, 2.22, 11.4], [-5.35, 5.26, 13.25], [-9.55, 2.28, 13.28], [-3.2, -0.0, 13.28], [-7.36, -3.15, 13.31], [-6.38, 2.26, 15.09], [-6.37, -0.0, 15.1], [-8.52, 3.03, 15.15], [-4.22, -0.77, 15.16], [-3.11, -0.12, 16.94], [-7.45, -3.03, 16.97], [-5.3, 5.31, 16.98], [-9.6, 2.22, 17.0], [-4.25, -0.81, 18.84], [-6.35, 2.28, 18.86], [-6.4, -0.0, 18.87], [-8.46, 2.92, 18.89], [-9.58, 2.26, 20.68], [-3.17, -0.0, 20.69], [-7.42, -3.04, 20.73], [-5.33, 5.3, 20.74], [-6.31, -0.12, 22.53], [-8.55, 3.03, 22.55], [-4.2, -0.76, 22.56], [-6.4, 2.22, 22.58], [-5.32, 5.27, 24.43], [-9.59, 2.17, 24.36], [-3.14, 0.03, 24.43], [-7.36, -3.17, 24.49], [-6.4, 2.23, 26.21], [-6.29, -0.03, 26.14], [-8.48, 3.07, 26.06], [-4.19, -0.79, 26.28], [-3.25, -0.36, 28.25], [-7.55, -3.86, 28.25], [-1.06, -0.75, 28.0], [-5.29, -3.67, 27.92], [-3.95, -2.02, 46.38], [-8.46, 0.28, 46.38], [-6.13, -3.72, 46.15], [-3.91, -0.03, 45.91], [-6.13, 3.34, 45.9], [-5.71, 1.06, 45.88], [-6.9, -1.63, 45.09], [-5.06, -2.82, 44.67], [-7.33, 0.34, 44.71], [-7.35, 2.57, 44.37], [-4.35, -0.8, 44.19], [-9.43, 0.97, 44.19], [-6.1, 0.83, 42.89], [-6.05, -2.83, 42.85], [-8.15, -0.83, 42.67], [-6.04, 2.96, 42.55], [-3.93, 0.12, 42.4], [-3.41, -2.03, 42.02], [-8.96, 1.28, 41.5], [-7.15, 0.1, 41.06], [-5.08, -2.86, 40.94], [-5.12, -0.55, 40.83], [-6.35, 2.07, 40.69], [-7.14, -2.21, 40.66], [-3.86, -2.33, 39.3], [-8.11, 0.06, 39.27], [-5.89, -3.99, 39.14], [-3.79, -0.17, 39.02], [-5.99, 2.98, 38.91], [-5.47, 0.88, 38.46], [-6.72, -1.88, 37.95], [-4.91, -3.06, 37.51], [-7.14, 0.05, 37.39], [-7.19, 2.36, 37.27], [-4.11, -1.08, 37.14], [-9.2, 0.7, 37.11], [-5.92, 0.59, 35.75], [-5.88, -3.09, 35.72], [-7.95, -1.08, 35.58], [-5.86, 2.74, 35.47], [-3.75, -0.18, 35.36], [-3.22, -2.27, 34.9], [-8.79, 1.04, 34.38], [-6.97, -0.14, 33.98], [-4.91, -3.09, 33.82], [-4.96, -0.78, 33.74], [-6.21, 1.82, 33.56], [-6.94, -2.49, 33.52], [-3.73, -2.42, 32.1], [-7.95, -0.27, 32.17], [-9.93, 1.83, 32.0], [-3.53, -0.32, 31.89], [-5.84, 2.78, 31.75], [-5.24, 0.6, 31.27], [-6.47, -2.14, 30.73], [-4.69, -3.26, 30.39], [-6.94, -0.13, 30.44], [-7.12, 1.99, 30.37], [-3.84, -1.26, 29.74], [-9.1, 0.39, 29.97], [-8.2, -5.05, 46.38], [-4.21, 3.31, 46.38], [-1.88, -0.69, 46.15], [-8.16, -3.06, 45.91], [-10.38, 0.31, 45.9], [-9.96, -1.98, 45.88], [-2.66, 1.4, 45.09], [-0.82, 0.21, 44.67], [-3.08, 3.37, 44.71], [-11.6, -0.47, 44.37], [-8.6, -3.83, 44.19], [-5.18, 4.01, 44.19], [-10.35, -2.2, 42.89], [-1.8, 0.21, 42.85], [-3.9, 2.2, 42.67], [-10.29, -0.08, 42.55], [-8.18, -2.92, 42.4], [-7.65, -5.06, 42.02], [-4.71, 4.31, 41.5], [-2.9, 3.13, 41.06], [-0.83, 0.17, 40.94], [-9.37, -3.59, 40.83], [-10.6, -0.96, 40.69], [-2.89, 0.83, 40.66], [-8.11, -5.36, 39.3], [-3.87, 3.1, 39.27], [-1.64, -0.96, 39.14], [-8.04, -3.2, 39.02], [-10.24, -0.06, 38.91], [-9.71, -2.15, 38.46], [-2.47, 1.16, 37.95], [-0.66, -0.03, 37.51], [-2.9, 3.08, 37.39], [-11.44, -0.68, 37.27], [-8.36, -4.12, 37.14], [-4.95, 3.74, 37.11], [-10.17, -2.45, 35.75], [-1.63, -0.06, 35.72], [-3.7, 1.95, 35.58], [-10.1, -0.29, 35.47], [-8.0, -3.22, 35.36], [-7.46, -5.31, 34.94], [-4.51, 4.06, 34.42], [-2.7, 2.87, 34.0], [-0.64, -0.08, 33.87], [-9.19, -3.85, 33.74], [-10.42, -1.23, 33.57], [-2.7, 0.56, 33.57], [-7.88, -5.6, 32.24], [-3.7, 2.65, 32.25], [-5.75, 4.88, 32.13], [-7.82, -3.47, 31.79], [-10.08, -0.31, 31.79], [-9.51, -2.45, 31.31], [-2.23, 0.86, 30.78], [-4.71, 5.77, 30.48], [-2.8, 2.92, 30.47], [-11.28, -1.05, 30.33], [-8.07, -4.49, 30.01], [-4.78, 3.54, 30.2]], "largest_force_eV_per_A": 0.037}, "run_times": ["structure search with the learned potential PET-MAD and D3 (216 atoms): 746 s on 16 vCPUs (AMD EPYC).", "r²SCAN+rVV10 potentials and edges of a bulk crystal in our DFT code, 2 runs (12 atoms): 10 to 20 s each on 16 vCPUs (AMD EPYC, Intel Xeon).", "HSE06 band edges of a bulk crystal in our DFT code, 2 runs (12 atoms): 11 to 51 s each on 16 vCPUs (AMD EPYC).", "r²SCAN+rVV10 relaxation of a slab in our DFT code, 5 runs (96 to 216 atoms): 76 to 3,427 s each on 16 vCPUs (AMD EPYC, Intel Xeon).", "r²SCAN+rVV10 single point of a slab in our DFT code, 5 runs (96 to 216 atoms): 50 to 510 s each on 16 vCPUs (AMD EPYC)."]}